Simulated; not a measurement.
{"series": "the Ga 2p line of a film, from that of the GaAs beside it, by the film", "what_changes": "the film or its model, and with it the interfaces' bonds and dipoles", "about": "These values are gathered from the members' own records, and the series may have further members that aren't given here. A pair of members is compared in the methods that have both. The methods disagree on it if two put it in opposite orders, each by more than any stated margin, and it's otherwise too close to tell if one is within that margin. Signs are counted likewise. A percentage is null where the mean size is within the margin. Agreement between methods doesn't show that they're right.", "quantities": [{"quantity": "the shift between their mean lines, in eV", "methods_and_checks": ["XPS binding energies by ΔSCF in VASP 6.6.1, with plane waves to 420 eV and PAW potentials, in the screened hybrid HSE06, the meta-GGA r²SCAN and the GGA PBEsol, each self-consistent. A binding energy is the total energy with one core electron taken from one atom, less the ground state's, with the atoms held. The valence electrons relax about the hole. The hole is spherical and has no spin, and the other core electrons are frozen, so there are no multiplets, spin–orbit splittings, satellites or widths. The structures were relaxed beforehand in our DFT code's HSE06. The runs have the one k-point (¼, ¼, ¼). The electron leaves the cell, and the hole's periodic images are removed by this study's own solution of Komsa and Pasquarello's model, with the layers' calculated optical permittivities. That leaves a lone hole at its nearest interface, with the thick layer on each side going on for ever, and with any layer of under 8.5 Å between them as it is. No layer has free carriers. Each binding energy is calculated as a difference from the same line in a gas. A shift uses no measured value. The valence edge of GaAs is its bulk's, at the layer's middle in the clean stack, in each functional's own bands, and a crystal's includes spin–orbit coupling. Its distance from this cell's last filled level is our DFT code's, with r²SCAN's for PBEsol. A measurement from the Fermi level is higher by that level's height over the edge. Against measurements, this study's HSE06 values (r²SCAN's at metals) were off on average by 0.32 eV (28.4%) in 55 shifts of atoms at interfaces or defects (with the right sign in 50 of the 51 of 0.3 eV or more), 0.33 eV (12.1%) in 16 shifts between layers (with the right sign in 16 of the 16 of 0.3 eV or more) and 0.42 eV (42% of a typical shift of 1 eV) in 38 lines counted from another element's or from a metal's Fermi level. Our marks are 25% with nine right signs in ten for each of the first two groups, and 0.5 eV for the third. By those, the first misses. Without GeO₂'s values, whose miss led us to change Ge's PAW file, the first group was 0.29 eV (26.6%) off, and the first misses. 49 more measured values have no calculated one. A measured peak's assignment to a bonding is itself often inferred, and some were measured on another shell, as Ga's and Ge's 3d. Of the shifts in the first two groups, Ga's 6 were 0.39 eV (55%) off, too small. As a test of the frozen core, HSE06's shifts between gas molecules were set against all-electron ΔSCF in PySCF: Ga 2p was, on average over 2 shifts, 0.08 eV (5%) too large. Each value is a layer's mean, in one small model, and atoms of one bonding differ by a few tenths of an eV in a glass. The core is frozen but for the hole."], "members": [{"member": "Al₀.₂₅Ga₀.₇₅As, in a stack of Al₀.₂₅Ga₀.₇₅As on GaAs(001)", "HSE06": 0.04, "r²SCAN": 0.04, "PBEsol": 0.04}, {"member": "In₀.₅Ga₀.₅P, in a stack of In₀.₅Ga₀.₅P on GaAs(001)", "HSE06": 0.17, "r²SCAN": 0.16, "PBEsol": 0.14}], "agreement": {"margin": 0.1, "all methods": {"on_each_member's_sign": {"agree": 1, "disagree": 0, "too_close_to_tell": 1}, "on_each_pair's_order": {"agree": 0, "disagree": 0, "too_close_to_tell": 1}}, "r²SCAN against HSE06": {"on_each_member's_sign": {"agree": 1, "disagree": 0, "too_close_to_tell": 1}, "on_each_pair's_order": {"agree": 1, "disagree": 0}, "mean_difference": -0.005, "mean_absolute_difference_as_percent_of_the_mean_size": 4.8, "mean_absolute_difference_in_changes_between_members_as_percent_of_their_mean_size": 7.7}, "PBEsol against HSE06": {"on_each_member's_sign": {"agree": 1, "disagree": 0, "too_close_to_tell": 1}, "on_each_pair's_order": {"agree": 0, "disagree": 0, "too_close_to_tell": 1}, "mean_difference": -0.015, "mean_absolute_difference_as_percent_of_the_mean_size": 14.3, "mean_absolute_difference_in_changes_between_members_as_percent_of_their_mean_size": 23.1}}}]}